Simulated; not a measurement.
{"formula": "Ti9In3C2", "space_group": "P-3m1", "property": "Bader charges", "method": {"name": "r²SCAN, with Bader's analysis of the density", "program": "our DFT code", "known_error": "In our tests on over 100 crystals, our DFT code's and VASP's mean charges of an element differed by 0.01 e in the median, and by about 0.3 e at most, in perchlorates, where our DFT code's match a calculation with all the electrons."}, "notes": ["Sites are numbered by element in the order of the structure's list, and are given only where an element's atoms differ by 0.05 e or more.", "A Bader charge is not an oxidation state: in a salt it's usually smaller, and in an alloy it also counts how the atoms share the space.", "Our own script averages the atoms' charges, and gives any maximum of the density on a bond between two like atoms of a non-metal or metalloid to those atoms.", "Electrons between the atoms, as in an electride, count as an atom's unless the density has a maximum there.", "The remaining notes are on the crystal's structure and ground state.", "r²SCAN can give a metal moments that are too large, or that the real one lacks, and can choose the wrong order."], "caution": "The crystal's structure or ground state is in some doubt; see the notes after the results.", "values": {"mean_charges_e": {"Ti": 1.04, "In": -1.57, "C": -2.31}, "charges_of_unlike_sites_e": {"Ti1": 1.29, "Ti2": 0.91}, "mean_basin_volumes_Å3": {"Ti": 12.6, "In": 27.9, "C": 14.2}}, "structure": {"cell": {"a": 5.967, "c": 7.31}, "sites": [["Ti", "3e", 0.5, 0, 0], ["Ti", "6i", 0.1646, 0.8354, 0.3353], ["In", "1a", 0, 0, 0], ["In", "2d", "1/3", "2/3", 0.666], ["C", "2d", "1/3", "2/3", 0.1694]], "relaxed_in": "r²SCAN", "starting_structure": "a guess, made by putting other elements into another crystal's structure, and relaxing or resizing it with learned potentials"}, "ground_state": {"method": "r²SCAN", "program": "our DFT code", "energy_above_hull_meV_per_atom": 19, "magnetic_order": "ferromagnetic", "kind_of_order_is_decided_in_this_method": false}, "notes_on_the_results": {"notes": ["The remaining notes are on the crystal's structure and ground state.", "The magnetic order is undecided, since the lowest states are too close to rank with confidence."]}, "run_times": {"this_property": ["Our DFT code, r²SCAN single point with Bader charges (14 atoms, 576 k-points, spin-polarised): 4.5 min on 16 vCPUs (AMD EPYC)."]}}